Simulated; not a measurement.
{"material": "R-3m Ba₃As₂O₈(0001) on P-3m1 CaMg₂As₂(0001)", "family": "junctions of semiconductors and insulators", "design": {"substrate": "CaMg2As2", "film": "Ba3As2O8", "fit": 1}, "method": "One abrupt interface between two stoichiometric slabs in vacuum, at 0 K, with the film strained to the substrate. Indices are on the axes of each space group's standard setting. Each crystal was relaxed beforehand in r²SCAN+rVV10 in VASP. The learned potential PET-MAD ranked its faces and endings, and with D3 chose the arrangement, and but for magnetic metals and some other magnets set the film's thinning and inner displacements and each slab's far face, which DFT holds as they are. r²SCAN+rVV10 in our DFT code (PAW, 480 eV, dipole correction) relaxed up to 6 Å on each side of the interface, and the same atoms of each slab alone, for up to three pairs of endings. The values are those of the pair with the highest work of separation less the cost of its two cuts, which is the potential's less what the bare slabs gain in DFT. Band edges are those of the unstrained bulk crystals in HSE06, plus any spin–orbit shift from r²SCAN in VASP, lined up by the atoms' potentials in each slab's middle, and followed to the interface along any field there.", "check_against_measurements": {"summary": "The valence offsets were compared with published measurements on 103 pairs, whatever face was measured, and the conduction offsets on 40, many of them derived from measured gaps. They were 0.91 and 0.93 eV off (root mean square). Half of the valence offsets were within 0.38 eV, but 19 missed by over 1 eV, and the worst by 3.9 eV. Sorted afterwards, those with a face that is said to be made neutral by a partly filled plane, or with a warning of a field, did no better than predicting no change, and those with a gap of over 6 eV were about 1.2 eV off. The work and the dipole are unchecked. About a fifth of the library was added after this comparison: most of its magnets, ordered alloys and semimetals, every crystal of over 24 atoms, and those with Pr, Nd or a noble gas.", "properties": {"valence offset": {"bar": "missed, with a mean error in a change of 0.92 eV, against a bar of 0.35 and 1.76 for predicting no change", "least_change_taken_as_resolved": "0.95 eV"}, "conduction offset": {"bar": "missed, with a mean error in a change of 0.70 eV, against a bar of 0.35 and 1.42 for predicting no change", "least_change_taken_as_resolved": "0.95 eV"}}}, "known_limit": "Our DFT code often warns that a k-mesh, which is shifted off Γ, lacks the crystal's symmetry. For 107 bulk crystals with that warning, the HSE06 gaps were within 0.1 eV of VASP's. Its effect on the slabs is untested.", "warnings": ["Nothing tests how far the two crystals would react in time, or whether this interface could be grown. Other faces, endings or oxygen contents can give very different values."], "substrate": {"formula": "CaMg2As2", "space_group": "P-3m1", "lattice_lengths_A": [4.335, 4.335, 7.099], "face": "(0001)", "cells_in_the_ending": 1, "outer_planes_before_relaxing": "Mg, As at 0.8 Å, Ca at 2.6 Å", "on_the_relaxed_bare_face": "each element's outermost atom lies at a depth of 0.0 Å for Mg, 0.6 Å for As and 2.5 Å for Ca", "hse06_gap_eV": 1.84, "r2scan_rvv10_gap_without_spin_orbit_coupling_eV": 1.64, "spin_orbit_coupling_included": true, "bare_ionisation_energy_eV": 3.95, "bare_electron_affinity_eV": 2.11}, "film": {"formula": "Ba3As2O8", "space_group": "R-3m", "lattice_lengths_A": [5.752, 5.752, 21.204], "face": "(0001)", "cells_in_the_ending": 1, "outer_planes_before_relaxing": "Ba, O₃ at 0.6 Å, As at 1.1 Å, BaO₂ at 2.7 Å", "on_the_relaxed_bare_face": "each element's outermost atom lies at a depth of 0.0 Å for Ba, 0.4 Å for O and 1.0 Å for As", "note": "The lattice lengths are the unstrained crystal's, and the bare levels the strained film's.", "hse06_gap_eV": 6.27, "r2scan_rvv10_gap_without_spin_orbit_coupling_eV": 5.1, "spin_orbit_coupling_included": true, "bare_ionisation_energy_eV": 5.71, "bare_electron_affinity_eV": -0.56}, "fit": "4 cells of Ba₃As₂O₈(0001) on 7 of CaMg₂As₂(0001), with [1-210] along [5-4-10], in 113.9 Å² and 261 atoms; the film is strained by −0.3% and −0.3% in the plane and +0.4% along its normal", "values": {"valence_offset_eV": -3.88, "conduction_offset_eV": 0.54, "work_of_separation_J_per_m2": 0.55, "shortest_distance_across_A": 2.08, "interface_dipole_eV": -2.13, "alignment": "straddling (type I), with the lower conduction edge in CaMg₂As₂ and the higher valence edge in CaMg₂As₂"}, "standard_errors": {}, "definitions": {"valence_offset_eV": "The film's valence edge less the substrate's.", "conduction_offset_eV": "The film's conduction edge less the substrate's.", "work_of_separation_J_per_m2": "The energy to part the interface into two relaxed slabs, with the film still strained.", "shortest_distance_across_A": "The shortest distance between an atom of the substrate and one of the film.", "interface_dipole_eV": "How far joining raises the film's levels against the substrate's, from where a common vacuum level puts them."}, "search": ["the learned potential PET-MAD, with D3's dispersion, relaxed 32 placings, and has a work of separation of 0.66 J/m² for this one", "CaMg₂As₂ ends, before relaxing and in one cell of its face, in Mg, As at 0.8 Å, Ca at 2.6 Å", "Ba₃As₂O₈ ends, before relaxing and in one cell of its face, in Ba, O₃ at 0.6 Å, As at 1.1 Å, BaO₂ at 2.7 Å"], "other_endings": [], "bonding": "shortest distance across 2.08 Å (O–Mg, the film's atom first); contacts within 1.17 times their covalent radii and 0.7 Å of both atoms' shortest: O–Mg 5.3 per nm² at 2.08–2.21 Å, Ba–Mg 2.6 per nm² at 3.26–3.28 Å, Ba–As 5.3 per nm² at 3.31–3.78 Å", "structure": {"cell_A": [[-2.168, 11.264, 0.0], [-8.671, -7.509, 0.0], [0.0, 0.0, 56.0]], "symbols": "Mg As Ca As Mg Mg As Ca As Mg Mg As Ca As Mg Mg As Ca As Mg Mg As Ca As Mg Mg As Ca As Mg Mg As Ca As Mg Mg As Ca As Mg Mg As Ca As Mg Mg As Ca As Mg Mg As Ca As Mg Mg As Ca As Mg Mg As Ca As Mg Mg As Ca As Mg Mg As Ca As Mg Mg As Ca As Mg Mg As Ca As Mg Mg As Ca As Mg Mg As Ca As Mg Mg As Ca As Mg Mg As Ca As Mg Ba O O O As O Ba O As O O O Ba Ba O O O As O Ba O As O O O Ba Ba O O O As O Ba O As O O O Ba Ba O O O As O Ba O As O O O Ba Ba O O O As O Ba O As O O O Ba Ba O O O As O Ba O As O O O Ba Ba O O O As O Ba O As O O O Ba Ba O O O As O Ba O As O O O Ba Ba O O O As O Ba O As O O O Ba Ba O O O As O Ba O As O O O Ba Ba O O O As O Ba O As O O O Ba Ba O O O As O Ba O As O O O Ba", "substrate_atoms": 105, "positions_from_the_learned_potential_A": [[-4.34, -2.5, 7.61], [-6.5, -1.25, 8.23], [-6.5, -3.75, 10.06], [-4.34, -2.5, 11.81], [-6.5, -1.25, 12.63], [-4.34, -2.5, 14.53], [-6.5, -1.25, 15.35], [-6.5, -3.75, 17.13], [-4.34, -2.5, 18.91], [-6.5, -1.25, 19.73], [-4.34, -2.5, 21.63], [-6.49, -1.26, 22.45], [-6.51, -3.92, 24.26], [-4.28, -2.64, 26.05], [-6.38, -1.23, 26.0], [-6.51, 1.26, 7.61], [-8.67, 2.51, 8.23], [-8.67, 0.0, 10.06], [-6.5, 1.25, 11.81], [-8.67, 2.5, 12.63], [-6.5, 1.25, 14.53], [-8.67, 2.5, 15.35], [-8.67, -0.0, 17.13], [-6.5, 1.25, 18.91], [-8.67, 2.5, 19.73], [-6.5, 1.25, 21.63], [-8.68, 2.5, 22.49], [-8.77, -0.17, 24.12], [-6.5, 1.28, 25.93], [-8.74, 2.43, 25.74], [-2.17, 1.26, 7.61], [-4.34, 2.51, 8.23], [-4.33, 0.0, 10.06], [-2.17, 1.25, 11.81], [-4.34, 2.5, 12.63], [-2.17, 1.25, 14.53], [-4.34, 2.5, 15.35], [-4.34, -0.0, 17.13], [-2.17, 1.25, 18.91], [-4.34, 2.5, 19.73], [-2.17, 1.25, 21.63], [-4.33, 2.51, 22.46], [-4.2, -0.03, 24.13], [-2.14, 1.34, 26.01], [-4.37, 2.62, 26.0], [-4.34, 5.01, 7.61], [-6.5, 6.26, 8.23], [-6.5, 3.76, 10.06], [-4.34, 5.01, 11.81], [-6.5, 6.26, 12.63], [-4.34, 5.01, 14.53], [-6.5, 6.26, 15.35], [-6.5, 3.75, 17.13], [-4.34, 5.01, 18.91], [-6.5, 6.26, 19.73], [-4.34, 5.01, 21.63], [-6.5, 6.27, 22.4], [-6.49, 3.91, 24.1], [-4.29, 5.13, 26.02], [-6.67, 5.97, 26.91], [-8.67, 5.01, 7.61], [-8.67, -5.0, 8.23], [-8.67, -7.5, 10.06], [-8.67, 5.01, 11.81], [-8.67, -5.01, 12.63], [-8.67, 5.01, 14.53], [-8.67, -5.01, 15.35], [0.0, 0.0, 17.13], [-8.67, 5.01, 18.91], [-8.67, -5.01, 19.73], [-8.67, 5.01, 21.63], [-8.67, -5.01, 22.4], [-0.18, 0.11, 24.23], [-8.84, 4.96, 25.97], [-8.67, -5.24, 27.88], [-8.67, -2.5, 7.61], [-2.17, 6.26, 8.23], [-2.16, 3.76, 10.06], [-8.67, -2.5, 11.81], [-2.17, 6.26, 12.63], [-8.67, -2.5, 14.53], [-2.17, 6.26, 15.35], [-2.17, 3.75, 17.13], [-8.67, -2.5, 18.91], [-2.17, 6.26, 19.73], [-8.67, -2.5, 21.63], [-2.18, 6.25, 22.4], [-2.01, 3.81, 24.25], [-8.56, -2.61, 25.96], [-1.89, 6.21, 26.92], [-2.17, 8.77, 7.61], [-2.17, -1.25, 8.23], [-4.33, 7.51, 10.06], [-2.17, 8.76, 11.81], [-2.17, -1.25, 12.63], [-2.17, 8.76, 14.53], [-2.17, -1.25, 15.35], [-4.34, 7.51, 17.13], [-2.17, 8.76, 18.91], [-2.17, -1.25, 19.73], [-2.17, 8.76, 21.63], [-2.16, -1.26, 22.41], [-4.33, 7.51, 24.29], [-2.26, 8.71, 26.04], [-2.27, -1.12, 26.9], [-4.33, -1.48, 48.39], [-8.14, 5.17, 47.95], [-6.42, -3.38, 47.95], [-6.02, 6.92, 47.96], [-5.41, -4.6, 47.36], [-4.32, -1.48, 45.93], [-7.59, -2.11, 45.87], [-5.4, -4.6, 45.66], [-4.33, -1.48, 44.24], [-8.1, -3.74, 43.68], [-8.74, -0.84, 43.68], [-5.91, -1.73, 43.68], [-5.41, -4.61, 43.11], [-7.58, -2.1, 41.45], [-4.9, -2.97, 40.88], [-6.42, 5.4, 40.88], [-7.09, -4.98, 40.88], [-4.33, -1.48, 40.29], [-7.58, -2.1, 38.86], [-5.42, -4.61, 38.73], [-8.67, -5.23, 38.6], [-7.58, -2.1, 37.16], [-7.01, -0.61, 36.58], [-6.57, -3.35, 36.58], [-9.16, -2.35, 36.58], [-4.33, -1.48, 36.01], [-5.42, -4.6, 34.35], [-8.05, -3.64, 33.76], [-8.59, -0.94, 33.76], [-5.95, -1.84, 33.77], [-7.52, -2.13, 33.2], [-7.67, 6.2, 31.54], [-4.23, -1.37, 31.62], [-7.45, -2.15, 31.52], [-5.52, -4.61, 29.92], [-4.91, -3.07, 29.69], [-6.7, 5.62, 28.96], [-7.12, -4.69, 29.3], [-7.38, -1.95, 29.01], [-9.75, 0.4, 48.39], [-2.72, 3.3, 47.95], [-3.17, 6.0, 47.95], [-9.27, -2.47, 47.96], [-2.16, 4.78, 47.36], [-9.74, 0.4, 45.93], [-4.34, 7.28, 45.87], [-2.15, 4.79, 45.66], [-9.75, 0.4, 44.24], [-4.84, 5.65, 43.68], [-3.32, -2.72, 43.68], [-2.66, 7.66, 43.68], [-2.16, 4.78, 43.11], [-4.33, 7.29, 41.45], [-1.65, 6.42, 40.88], [-1.0, 3.52, 40.88], [-3.83, 4.41, 40.88], [-9.75, 0.4, 40.29], [-4.33, 7.28, 38.86], [-2.17, 4.78, 38.73], [-5.41, 4.16, 38.6], [-4.33, 7.28, 37.16], [-3.76, 8.78, 36.58], [-3.32, 6.04, 36.58], [-5.91, 7.03, 36.58], [-9.75, 0.4, 36.01], [-2.16, 4.78, 34.35], [-4.89, 5.79, 33.75], [-3.19, -2.75, 33.74], [-2.76, 7.56, 33.76], [-4.33, 7.29, 33.2], [-1.76, 4.93, 31.52], [-9.75, 0.26, 31.61], [-4.33, 7.28, 31.5], [-2.12, 4.72, 29.88], [-1.72, 6.13, 28.99], [-1.2, 3.41, 29.26], [-3.75, 4.43, 29.63], [-4.36, 7.35, 28.97], [-8.66, -5.23, 48.39], [-3.81, 8.93, 47.95], [-2.09, 0.37, 47.95], [-10.36, 3.16, 47.96], [-1.08, -0.85, 47.36], [-8.66, -5.23, 45.93], [-3.25, 1.65, 45.87], [-1.07, -0.85, 45.66], [-8.67, -5.23, 44.24], [-3.76, 0.02, 43.68], [-4.41, 2.91, 43.68], [-1.58, 2.03, 43.68], [-1.08, -0.85, 43.11], [-3.25, 1.65, 41.45], [-0.57, 0.78, 40.88], [-2.09, 9.16, 40.88], [-2.75, -1.23, 40.88], [-8.67, -5.23, 40.29], [-3.25, 1.65, 38.86], [-1.08, -0.85, 38.73], [-4.33, -1.47, 38.6], [-3.25, 1.65, 37.16], [-2.68, 3.15, 36.58], [-2.24, 0.41, 36.58], [-4.83, 1.4, 36.58], [-8.67, -5.23, 36.01], [-1.08, -0.85, 34.35], [-3.75, 0.21, 33.77], [-4.29, 2.95, 33.76], [-1.68, 2.03, 33.74], [-3.26, 1.73, 33.2], [-1.41, -0.53, 31.54], [-8.67, -5.21, 31.6], [-3.3, 1.77, 31.51], [-1.02, -0.73, 29.91], [-0.29, 0.69, 29.28], [-2.18, 9.21, 29.67], [-2.44, -1.02, 28.98], [-3.52, 1.74, 29.02], [-5.41, 4.15, 48.39], [-7.06, -0.46, 47.95], [-7.51, 2.25, 47.95], [-4.94, 1.28, 47.96], [-6.5, 1.03, 47.36], [-5.41, 4.16, 45.93], [-8.67, 3.53, 45.87], [-6.49, 1.03, 45.66], [-5.41, 4.15, 44.24], [-9.18, 1.9, 43.68], [-7.66, -6.47, 43.68], [-7.0, 3.9, 43.68], [-6.5, 1.03, 43.11], [-8.67, 3.53, 41.45], [-5.99, 2.66, 40.88], [-5.34, -0.23, 40.88], [-8.17, 0.65, 40.88], [-5.42, 4.16, 40.29], [-8.66, 3.53, 38.86], [-6.5, 1.03, 38.73], [-9.75, 0.4, 38.6], [-8.67, 3.53, 37.16], [-8.1, 5.02, 36.58], [-7.66, 2.29, 36.58], [-10.25, 3.28, 36.58], [-5.41, 4.16, 36.01], [-6.5, 1.03, 34.35], [-9.26, 1.98, 33.75], [-7.6, -6.57, 33.69], [-7.16, 3.8, 33.74], [-8.71, 3.47, 33.15], [-6.46, 0.95, 31.88], [-5.54, 4.22, 31.6], [-8.71, 3.38, 31.46], [-6.5, 1.0, 30.2], [-6.07, 2.53, 29.63], [-5.41, -0.13, 29.57], [-8.04, 0.62, 29.62], [-8.6, 3.18, 28.9]], "relaxed_positions_A": [[-4.34, -2.5, 7.61], [-6.5, -1.25, 8.23], [-6.5, -3.75, 10.06], [-4.34, -2.5, 11.81], [-6.5, -1.25, 12.63], [-4.34, -2.5, 14.53], [-6.5, -1.25, 15.35], [-6.5, -3.75, 17.13], [-4.34, -2.5, 18.91], [-6.5, -1.25, 19.73], [-4.34, -2.5, 21.63], [-6.49, -1.27, 22.48], [-6.51, -3.94, 24.28], [-4.29, -2.66, 26.14], [-6.38, -1.25, 25.97], [-6.51, 1.26, 7.61], [-8.67, 2.51, 8.23], [-8.67, 0.0, 10.06], [-6.5, 1.25, 11.81], [-8.67, 2.5, 12.63], [-6.5, 1.25, 14.53], [-8.67, 2.5, 15.35], [-8.67, 0.0, 17.13], [-6.5, 1.25, 18.91], [-8.67, 2.5, 19.73], [-6.5, 1.25, 21.63], [-8.69, 2.5, 22.52], [-8.78, -0.18, 24.13], [-6.5, 1.26, 25.89], [-8.74, 2.41, 25.74], [-2.17, 1.26, 7.61], [-4.34, 2.51, 8.23], [-4.33, 0.0, 10.06], [-2.17, 1.25, 11.81], [-4.34, 2.5, 12.63], [-2.17, 1.25, 14.53], [-4.34, 2.5, 15.35], [-4.34, 0.0, 17.13], [-2.17, 1.25, 18.91], [-4.34, 2.5, 19.73], [-2.17, 1.25, 21.63], [-4.32, 2.52, 22.48], [-4.18, -0.04, 24.14], [-2.14, 1.35, 26.05], [-4.38, 2.61, 25.96], [-4.34, 5.01, 7.61], [-6.5, 6.26, 8.23], [-6.5, 3.76, 10.06], [-4.34, 5.01, 11.81], [-6.5, 6.26, 12.63], [-4.34, 5.01, 14.53], [-6.5, 6.26, 15.35], [-6.5, 3.75, 17.13], [-4.34, 5.01, 18.91], [-6.5, 6.26, 19.73], [-4.34, 5.01, 21.63], [-6.5, 6.27, 22.41], [-6.51, 3.93, 24.12], [-4.27, 5.12, 26.1], [-6.66, 5.94, 26.96], [-8.67, 5.01, 7.61], [-8.67, -5.0, 8.23], [-8.67, -7.5, 10.06], [-8.67, 5.01, 11.81], [-8.67, -5.01, 12.63], [-8.67, 5.01, 14.53], [-8.67, -5.01, 15.35], [0.0, 0.0, 17.13], [-8.67, 5.01, 18.91], [-8.67, -5.01, 19.73], [-8.67, 5.01, 21.63], [-8.67, -5.01, 22.4], [-0.18, 0.12, 24.25], [-8.84, 4.94, 26.02], [-8.67, -5.2, 27.87], [-8.67, -2.5, 7.61], [-2.17, 6.26, 8.23], [-2.16, 3.76, 10.06], [-8.67, -2.5, 11.81], [-2.17, 6.26, 12.63], [-8.67, -2.5, 14.53], [-2.17, 6.26, 15.35], [-2.17, 3.75, 17.13], [-8.67, -2.5, 18.91], [-2.17, 6.26, 19.73], [-8.67, -2.5, 21.63], [-2.19, 6.25, 22.41], [-2.0, 3.82, 24.27], [-8.56, -2.62, 26.01], [-1.87, 6.21, 26.97], [-2.17, 8.77, 7.61], [-2.17, -1.25, 8.23], [-4.33, 7.51, 10.06], [-2.17, 8.76, 11.81], [-2.17, -1.25, 12.63], [-2.17, 8.76, 14.53], [-2.17, -1.25, 15.35], [-4.34, 7.51, 17.13], [-2.17, 8.76, 18.91], [-2.17, -1.25, 19.73], [-2.17, 8.76, 21.63], [-2.16, -1.26, 22.41], [-4.33, 7.51, 24.33], [-2.27, 8.72, 26.13], [-2.29, -1.1, 26.96], [-4.33, -1.45, 48.39], [-8.15, 5.2, 47.94], [-6.43, -3.36, 47.94], [-6.02, 6.94, 47.96], [-5.42, -4.58, 47.35], [-4.33, -1.45, 45.92], [-7.59, -2.08, 45.86], [-5.41, -4.58, 45.65], [-4.34, -1.45, 44.23], [-8.1, -3.71, 43.67], [-8.75, -0.82, 43.67], [-5.92, -1.7, 43.67], [-5.42, -4.58, 43.1], [-7.59, -2.08, 41.44], [-4.91, -2.95, 40.87], [-6.43, 5.42, 40.87], [-7.09, -4.96, 40.87], [-4.34, -1.45, 40.29], [-7.59, -2.08, 38.85], [-5.42, -4.58, 38.72], [-8.67, -5.21, 38.59], [-7.59, -2.08, 37.15], [-7.02, -0.58, 36.57], [-6.58, -3.32, 36.57], [-9.17, -2.33, 36.57], [-4.33, -1.45, 36.0], [-5.42, -4.58, 34.34], [-8.05, -3.62, 33.79], [-8.58, -0.91, 33.8], [-5.95, -1.82, 33.8], [-7.53, -2.1, 33.22], [-7.69, 6.22, 31.6], [-4.22, -1.32, 31.63], [-7.47, -2.11, 31.55], [-5.53, -4.6, 29.97], [-4.91, -3.05, 29.77], [-6.7, 5.64, 29.03], [-7.11, -4.68, 29.35], [-7.35, -1.93, 29.01], [-9.75, 0.42, 48.39], [-2.73, 3.32, 47.94], [-3.18, 6.03, 47.94], [-9.28, -2.45, 47.96], [-2.17, 4.81, 47.35], [-9.75, 0.42, 45.92], [-4.34, 7.3, 45.86], [-2.15, 4.81, 45.65], [-9.75, 0.42, 44.23], [-4.85, 5.67, 43.67], [-3.33, -2.7, 43.67], [-2.67, 7.68, 43.67], [-2.17, 4.8, 43.1], [-4.34, 7.31, 41.44], [-1.66, 6.44, 40.87], [-1.01, 3.55, 40.87], [-3.84, 4.43, 40.87], [-9.76, 0.43, 40.29], [-4.33, 7.31, 38.85], [-2.17, 4.8, 38.72], [-5.42, 4.18, 38.59], [-4.34, 7.31, 37.15], [-3.76, 8.8, 36.57], [-3.33, 6.06, 36.57], [-5.92, 7.06, 36.57], [-9.75, 0.42, 36.0], [-2.17, 4.81, 34.34], [-4.89, 5.81, 33.78], [-3.2, -2.73, 33.77], [-2.77, 7.59, 33.78], [-4.34, 7.31, 33.22], [-1.75, 4.95, 31.58], [-9.74, 0.26, 31.62], [-4.33, 7.3, 31.53], [-2.11, 4.74, 29.94], [-1.71, 6.15, 29.05], [-1.2, 3.43, 29.32], [-3.75, 4.46, 29.71], [-4.35, 7.37, 28.98], [-8.67, -5.21, 48.39], [-3.81, 8.95, 47.94], [-2.09, 0.4, 47.94], [-10.36, 3.18, 47.96], [-1.08, -0.83, 47.35], [-8.66, -5.21, 45.92], [-3.26, 1.67, 45.86], [-1.07, -0.82, 45.65], [-8.67, -5.21, 44.23], [-3.76, 0.04, 43.67], [-4.41, 2.94, 43.67], [-1.58, 2.05, 43.67], [-1.08, -0.83, 43.1], [-3.25, 1.68, 41.44], [-0.57, 0.81, 40.87], [-2.09, 9.18, 40.87], [-2.75, -1.2, 40.87], [-8.67, -5.21, 40.29], [-3.25, 1.68, 38.85], [-1.09, -0.83, 38.72], [-4.34, -1.45, 38.59], [-3.25, 1.68, 37.15], [-2.68, 3.17, 36.57], [-2.24, 0.43, 36.57], [-4.83, 1.42, 36.57], [-8.67, -5.21, 36.0], [-1.08, -0.83, 34.34], [-3.76, 0.24, 33.82], [-4.3, 2.97, 33.79], [-1.69, 2.05, 33.77], [-3.27, 1.74, 33.22], [-1.41, -0.49, 31.59], [-8.67, -5.19, 31.61], [-3.32, 1.77, 31.54], [-1.03, -0.7, 29.96], [-0.3, 0.72, 29.34], [-2.2, 9.24, 29.74], [-2.45, -1.0, 29.04], [-3.54, 1.79, 29.02], [-5.42, 4.18, 48.39], [-7.06, -0.43, 47.94], [-7.51, 2.27, 47.94], [-4.94, 1.31, 47.96], [-6.5, 1.05, 47.35], [-5.41, 4.18, 45.92], [-8.68, 3.55, 45.86], [-6.49, 1.05, 45.65], [-5.42, 4.18, 44.23], [-9.18, 1.92, 43.67], [-7.66, -6.45, 43.67], [-7.0, 3.93, 43.67], [-6.5, 1.05, 43.1], [-8.67, 3.55, 41.44], [-5.99, 2.68, 40.87], [-5.34, -0.21, 40.87], [-8.17, 0.67, 40.87], [-5.42, 4.18, 40.29], [-8.67, 3.55, 38.85], [-6.51, 1.05, 38.72], [-9.75, 0.43, 38.59], [-8.67, 3.55, 37.15], [-8.1, 5.05, 36.57], [-7.66, 2.31, 36.57], [-10.25, 3.3, 36.57], [-5.42, 4.18, 36.0], [-6.5, 1.05, 34.34], [-9.27, 2.0, 33.78], [-7.6, -6.55, 33.74], [-7.16, 3.82, 33.78], [-8.72, 3.5, 33.18], [-6.49, 0.98, 31.9], [-5.57, 4.25, 31.6], [-8.72, 3.41, 31.5], [-6.51, 1.03, 30.22], [-6.09, 2.56, 29.66], [-5.4, -0.09, 29.61], [-8.04, 0.63, 29.64], [-8.64, 3.2, 28.92]], "largest_force_eV_per_A": 0.071}, "run_times": ["structure search with the learned potential PET-MAD and D3 (261 atoms): 781 s on 16 vCPUs (AMD EPYC).", "r²SCAN+rVV10 potentials and edges of a bulk crystal in our DFT code, 2 runs (5 to 13 atoms): 8 s each on 16 vCPUs (AMD EPYC).", "HSE06 band edges of a bulk crystal in our DFT code, 2 runs (5 to 13 atoms): 8 to 15 s each on 16 vCPUs (AMD EPYC).", "r²SCAN+rVV10 relaxation of a slab in our DFT code, 3 runs (105 to 261 atoms): 73 to 1,760 s each on 16 vCPUs (Intel Xeon).", "r²SCAN+rVV10 single point of a slab in our DFT code, 3 runs (105 to 261 atoms): 101 to 369 s each on 16 vCPUs (Intel Xeon)."]}